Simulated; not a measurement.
{"property": "the segregation of a surface solute to a step, and its effect on the step's energy", "crystal": "bcc Mo", "terrace": "(110)", "step": "the step along [1-11]", "guest": "Ru", "series": ["Solutes at the step along [1-11] on Mo(110), by the guest", "Ru as a solute at steps, by the surface and its step"], "method": "Plane-wave PAW DFT in VASP 6.6.1, in r²SCAN+rVV10, PBEsol and RPBE, with the datasets Mo_pv and Ru (made for PBE), a cutoff of 400 eV and 0.3 eV of first-order Methfessel–Paxton smearing, from which the energies are extrapolated to none. In rVV10, b is 11.95. PBEsol relaxed the atoms, keeping their symmetry, until no force passed 0.018 eV/Å, with rough real-space projectors and 8 k-points in the whole zone. Each method's energy is a single point on that structure, stretched to the method's own bulk lattice, on 18 k-points in PBEsol and as dense a mesh in the others. The guest began with 3 μB (shared over all its dataset's valence electrons) in every run, with collinear spins, from a density without spin. The guest's moment is that within its PAW sphere. There is no spin–orbit, zero-point or thermal term. No reconstruction was tried, though some real faces and edges have one. The slab is a (5 4 -1) vicinal face of 69 atoms, about 5 layers thick with its lowest 33 atoms held, whose terraces are 11.5 Å wide. It has one guest in each 8.1 Å along the steps. All sites share that cell and k-mesh, and the single points have a dipole correction.", "definitions": "The guest took the place of one Mo atom in the top layer: in the terrace's middle, in the step's edge, or in its foot, which is the lower terrace's first bare row. It was also added against the step, where the next row would begin, and in each sort of hollow in the terrace's middle. Those slabs have one more Mo atom, which is counted at the bulk metal's energy, as if it came from a kink. Deeper sites, kinks and pairs of guests weren't tried, and any of them may lie lower. The binding is the lowest energy in the terrace's middle less the lowest at the step, so a positive one means that the guest gathers at steps. The ratio of occupancies is the Boltzmann factor of that alone, for dilute guests in equilibrium. The change in the step's energy is for moving one guest from the terraces to each 8.1 Å of step. Distances are PBEsol's, with the edge and the terrace's plane taken at the unrelaxed sites, and neighbours' coordinates are along the step, across it towards the lower terrace, and up from the terrace. A change in the work function is from the clean slab's, is converged only to about 0.04 eV, and is left out where a run's density hadn't settled enough for that.", "known_errors": "This method missed our check against 30 observations of whether a guest gathers at steps, which asked it to beat always guessing steps. The sign of r²SCAN+rVV10's binding was right in 27 of the 29 that it was run on, and PBEsol's and RPBE's in 28 of 30, exactly as many as by that guess. Every wrong sign was that of a binding within about 0.06 eV of zero, and r²SCAN+rVV10's for Fe in Pt compared unlike magnetic states. The test is weak: only two of the observed guests stay on terraces, several were seen as rows and not as single atoms, and it doesn't test the binding's size. Those counts are for our usual k-mesh. On a denser one, r²SCAN+rVV10's binding of S on Cu(100) goes from just under zero to 0.02 eV, which makes that sign wrong too. The cell's size is the largest numerical error that we found. In PBEsol tests of guests on Cu, Mo and Ru, terraces about 1.5 times as wide moved the binding by 0.01 to 0.12 eV, which is 5 to 40% of those over 0.1 eV. From five to seven layers, that of Cu in Mo ranged from 0.30 to 0.35 eV. From five to eight, that of In in Cu fell from 0.13 to 0.09 eV, though on a denser k-mesh only from 0.11 to 0.10. Denser meshes moved four guests' bindings by at most 0.02 eV (17%), but that of S on a thinner slab of Cu(100) from 0.03 to 0.06 eV. For 40 guests on Cu and Ag that we chose for their sensitivity to the mesh, one 1.4 times as dense each way as our usual one moved the bindings by a median of 0.03 eV and by at most 0.05 eV, and those over 0.1 eV by 4 to 30%. On Al, a mesh 1.7 times as dense each way as our usual one moved them by up to 0.05 eV, which took that of Ag from 0.25 to 0.20 eV (20%). Relaxing in each method moved those of In and O on Cu, which have no spin, by under 0.01 eV (5%). In r²SCAN+rVV10 it lowered that of Mo in Cu, whose moment differs between methods, by 0.03 eV (19%). Randomly moved starts found no lower site in four cases.", "binding_to_the_step_eV": {"r²SCAN+rVV10": 0.22, "PBEsol": 0.18, "RPBE": 0.2}, "agreement": "The methods agree on its sign, and their range is 24% of their mean.", "energies_relative_to_that_in_the_terrace_eV": {"in the edge": {"r²SCAN+rVV10": -0.22, "PBEsol": -0.18, "RPBE": -0.2}, "in the foot": {"r²SCAN+rVV10": 0.26, "PBEsol": 0.27, "RPBE": 0.28}, "added against the step": {"r²SCAN+rVV10": 0.23, "PBEsol": 0.26, "RPBE": 0.15}, "added on the terrace": {"r²SCAN+rVV10": 0.54, "PBEsol": 0.63, "RPBE": 0.37}}, "lowest_at_the_step": {"r²SCAN+rVV10": "in the edge", "PBEsol": "in the edge", "RPBE": "in the edge"}, "check_of_the_k_mesh": "On the relaxations' mesh, which is about 1.5 times as coarse each way, PBEsol's binding changes by +24 meV (14%), and its energies relative to the terrace by up to 38 meV. The values' own mesh usually errs by much less.", "log10_of_the_ratio_of_the_best_step_site's_occupancy_to_the_best_terrace_site's": {"25 °C": {"r²SCAN+rVV10": 3.8, "PBEsol": 3.0, "RPBE": 3.3}, "200 °C": {"r²SCAN+rVV10": 2.4, "PBEsol": 1.9, "RPBE": 2.1}, "400 °C": {"r²SCAN+rVV10": 1.7, "PBEsol": 1.3, "RPBE": 1.5}}, "change_in_the_step's_energy_at_this_coverage_meV_per_ang": {"r²SCAN+rVV10": -27, "PBEsol": -22, "RPBE": -24}, "clean_step_energy_from_thicker_slabs_meV_per_ang": {"r²SCAN+rVV10": 179, "PBEsol": 168, "RPBE": 142}, "sites": [{"site": 1, "place": "in the terrace", "nearest_atoms": "4 Mo beneath the surface at 2.57 to 2.98 Å and 5 Mo of the terrace at 2.70 to 3.05 Å", "above_the_terrace's_plane_ang": -0.2, "energy_relative_to_that_in_the_terrace_eV": {"r²SCAN+rVV10": 0.0, "PBEsol": 0.0, "RPBE": 0.0}, "change_in_the_work_function_eV": {"PBEsol": 0.0}, "moment_muB": {"r²SCAN+rVV10": 0.0, "PBEsol": 0.0, "RPBE": 0.0}, "neighbours_from_the_guest_ang": ["Mo -0.91 1.28 -2.04", "Mo 0.91 -1.31 -2.03", "Mo 0.96 2.52 0.12", "Mo -2.72 -0.03 0.13", "Mo -0.89 -2.58 0.13", "Mo 2.73 0.01 0.13", "Mo 1.80 1.26 -2.00", "Mo -1.80 -1.28 -2.00", "Mo -1.76 2.49 0.06", "Mo 1.81 -2.55 0.09"]}, {"site": 2, "place": "in the edge", "nearest_atoms": "2 Mo beneath the surface at 2.47 to 2.88 Å, 1 Mo of the foot at 2.57 Å, 1 Mo of the terrace at 2.62 Å and 2 Mo of the edge at 2.70 to 2.74 Å", "beyond_the_edge_ang": -0.14, "above_the_edge_ang": -0.26, "energy_relative_to_that_in_the_terrace_eV": {"r²SCAN+rVV10": -0.22, "PBEsol": -0.18, "RPBE": -0.2}, "change_in_the_work_function_eV": {"PBEsol": 0.03}, "moment_muB": {"r²SCAN+rVV10": 0.0, "PBEsol": 0.0, "RPBE": 0.0}, "neighbours_from_the_guest_ang": ["Mo 0.92 -1.13 -1.99", "Mo -0.88 1.49 -1.90", "Mo -0.89 -2.46 0.16", "Mo -2.70 0.04 0.11", "Mo 2.74 0.05 0.10", "Mo -1.80 -1.12 -1.94", "Mo 1.83 1.44 -1.91", "Mo 1.84 -2.42 0.13"]}, {"site": 3, "place": "in the foot", "nearest_atoms": "2 Mo of the edge at 2.59 to 3.07 Å, 2 Mo of the terrace at 2.66 to 3.07 Å, 4 Mo beneath the surface at 2.69 to 3.06 Å and 2 Mo of the foot at 2.72 Å", "beyond_the_edge_ang": 1.32, "above_the_edge_ang": -2.21, "energy_relative_to_that_in_the_terrace_eV": {"r²SCAN+rVV10": 0.26, "PBEsol": 0.27, "RPBE": 0.28}, "change_in_the_work_function_eV": {"PBEsol": 0.0}, "moment_muB": {"r²SCAN+rVV10": 0.0, "PBEsol": 0.0, "RPBE": 0.0}, "neighbours_from_the_guest_ang": ["Mo 0.90 -1.41 1.98", "Mo 0.91 2.50 -0.09", "Mo 0.84 -1.29 -2.21", "Mo 2.71 -0.01 0.04", "Mo -2.72 -0.02 0.03", "Mo -0.96 1.27 -2.21", "Mo -0.97 -2.60 -0.01", "Mo 1.74 1.25 -2.18", "Mo -1.79 2.49 -0.09", "Mo -1.83 -1.42 2.01", "Mo 1.75 -2.58 -0.02", "Mo -1.86 -1.28 -2.19"]}, {"site": 4, "place": "added against the step", "nearest_atoms": "2 Mo of the foot at 2.38 to 2.78 Å, 1 Mo of the terrace at 2.51 Å and 1 Mo of the edge at 2.65 Å", "beyond_the_edge_ang": 2.42, "above_the_edge_ang": -0.36, "energy_relative_to_that_in_the_terrace_eV": {"r²SCAN+rVV10": 0.23, "PBEsol": 0.26, "RPBE": 0.15}, "change_in_the_work_function_eV": {"PBEsol": -0.01}, "moment_muB": {"r²SCAN+rVV10": 0.0, "PBEsol": 0.0, "RPBE": 0.0}, "neighbours_from_the_guest_ang": ["Mo 0.95 -1.13 -1.87", "Mo -0.88 1.45 -1.85", "Mo -0.91 -2.48 0.21", "Mo -1.81 -1.10 -1.81", "Mo 1.82 1.42 -1.87", "Mo 1.81 -2.49 0.19"]}, {"site": 5, "place": "added on the terrace", "nearest_atoms": "4 Mo of the terrace at 2.36 to 2.75 Å", "above_the_terrace's_plane_ang": 1.69, "energy_relative_to_that_in_the_terrace_eV": {"r²SCAN+rVV10": 0.54, "PBEsol": 0.63, "RPBE": 0.37}, "change_in_the_work_function_eV": {"PBEsol": -0.22}, "moment_muB": {"r²SCAN+rVV10": 0.0, "PBEsol": 0.0, "RPBE": 0.0}, "neighbours_from_the_guest_ang": ["Mo -0.94 1.30 -1.73", "Mo 0.95 -1.33 -1.72", "Mo 1.76 1.25 -1.70", "Mo -1.75 -1.28 -1.69"]}], "clean_slab_in_PBEsol": {"work_function_eV": 4.45, "atom_of_the_terrace": {"neighbours_within_3.3_ang": 10, "filled_d_states'_centre_relative_to_the_Fermi_level_eV": -2.32}, "atom_of_the_foot": {"neighbours_within_3.3_ang": 12, "filled_d_states'_centre_relative_to_the_Fermi_level_eV": -2.53}, "atom_of_the_edge": {"neighbours_within_3.3_ang": 8, "filled_d_states'_centre_relative_to_the_Fermi_level_eV": -2.2}}, "bulk_lattices_ang": {"r²SCAN+rVV10": {"a": 3.149}, "PBEsol": {"a": 3.128}, "RPBE": {"a": 3.174}}, "run_times": ["r²SCAN+rVV10 fit of a bulk lattice, in VASP (1 atoms): 108 s on 16 vCPUs (AMD EPYC).", "PBEsol fit of a bulk lattice, in VASP (1 atoms): 34 s on 16 vCPUs (AMD EPYC).", "RPBE fit of a bulk lattice, in VASP (1 atoms): 27 s on 16 vCPUs (Intel Xeon).", "PBEsol relaxation of a slab, in VASP (23 atoms): 602 s on 16 vCPUs (AMD EPYC).", "PBEsol relaxation of a slab, in VASP, 5 runs (69 to 70 atoms): 1,369 to 5,502 s each on 32 vCPUs (AMD EPYC, Intel Xeon).", "PBEsol single point of a slab, in VASP, 7 runs (69 to 70 atoms): 595 to 2,332 s each on 32 vCPUs (AMD EPYC, Intel Xeon).", "r²SCAN+rVV10 single point of a slab, in VASP, 5 runs (69 to 70 atoms): 3,570 to 7,392 s each on 32 vCPUs (AMD EPYC, Intel Xeon).", "RPBE single point of a slab, in VASP, 5 runs (69 to 70 atoms): 2,149 to 4,599 s each on 32 vCPUs (AMD EPYC)."]}